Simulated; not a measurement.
{"formula": "Sc4As3Te", "space_group": "P6_3/mmc", "property": "orbital make-up of the electronic states", "method": {"name": "r²SCAN, with Löwdin's projections of the states", "program": "our DFT code", "known_error": "In our tests on 61 crystals, our DFT code and VASP agreed within 0.05 eV on a centre and 1 point on a share nine times in ten, but another choice of orbitals often changes a share by 10 to 60% of itself, and typically moves a centre by 0.1 eV, or by 0.3 for an early metal's d and 0.7 for a metal's p."}, "notes": ["Our DFT code projects the states on free atoms' orbitals, made orthogonal by Löwdin's method, and our own script averages over energy, so counts and shares are approximate.", "A shell's centre is the mean energy of the middle 80% of its filled states, over all its element's atoms, and its marks are the means around their 10% and 90% points. Its count includes its share of the bonds, so a formally empty shell has one too.", "Energies are from the Fermi level, and states are counted down to −17 eV. A shell may have gaps between its marks, so its centre is a mean and needn't be a level. Weight in a distant band can pull a mark far out, and the centre too.", "Densities of states are of both spins, and are converged to about 5%, except beside narrow peaks and in dips. Those at the Fermi level are averaged over about 0.1 eV, so beside a steep edge they take in its tail.", "The rest of the states lies in shells that aren't named, such as most elements' outer s, or in no orbital, as between the atoms. Most metals' empty p shells aren't projected on, so their neighbours' counts and shares take in part of that weight.", "The d shell of Sc is wide enough to take in part of the neighbours' states, so its weight in the filled states and at the Fermi level can be too high.", "These states are calculated without spin–orbit coupling, which would split Te 5p."], "caution": "The crystal's structure or ground state is in some doubt; see the notes after the results.", "structure": {"cell": {"a": 3.939, "c": 25.781}, "sites": [["Sc", "4e", 0, 0, 0.1751], ["Sc", "4f", "1/3", "2/3", 0.0585], ["As", "2a", 0, 0, 0], ["As", "4f", "1/3", "2/3", 0.6206], ["Te", "2c", "1/3", "2/3", 0.25]], "relaxed_in": "r²SCAN", "starting_structure": "a guess, made by putting other elements into another crystal's structure, and relaxing or resizing it with learned potentials"}, "values": {"filled_shells": {"Sc 3d": {"electrons_per_atom": 1.8, "centre_eV": -2.98, "lower_mark_eV": null, "upper_mark_eV": -0.8}, "As 4s": {"electrons_per_atom": 1.6, "centre_eV": -11.29, "lower_mark_eV": -11.9, "upper_mark_eV": -10.4}, "As 4p": {"electrons_per_atom": 4.1, "centre_eV": -3.21, "lower_mark_eV": -4.8, "upper_mark_eV": -2.0}, "Te 5s": {"electrons_per_atom": 1.7, "centre_eV": -12.41, "lower_mark_eV": -13.1, "upper_mark_eV": -11.2}, "Te 5p": {"electrons_per_atom": 4.7, "centre_eV": -4.05, "lower_mark_eV": -5.6, "upper_mark_eV": -2.4}}, "states_at_the_fermi_level_per_eV_per_atom": 0.23, "mean_states_per_eV_per_atom_in_ranges_from_the_fermi_level": {"−1.5 to 0 eV": 0.13, "−0.3 to 0 eV": 0.19, "0 to 0.3 eV": 0.37, "0 to 1.5 eV": 0.73}, "shares_at_the_fermi_level_percent": {"Sc 3d": 87, "As 4p": 6, "Te 5p": 1, "the rest": 6}, "states_at_the_fermi_level_per_eV_per_atom_of_its_element": {"Sc 3d": 0.41, "As 4s": 0.001, "As 4p": 0.035, "Te 5s": 0.002, "Te 5p": 0.026}}, "ground_state": {"method": "r²SCAN", "program": "our DFT code", "energy_above_hull_meV_per_atom": 1, "magnetic_order": "none"}, "notes_on_the_results": {"notes": ["Part of Sc 3d lies far down, among the s bands, which pull its lower mark down to −7.8 eV, so that isn't given as a value.", "Within 1.5 eV of the Fermi level the density of states, per eV and atom and averaged over about 0.1 eV, is highest (1.45) at the upper end of that range. Within 1.5 eV of the Fermi level it is lowest (0.065) at −1.00 eV.", "The remaining notes are on the crystal's structure and ground state.", "Learned potentials relaxed some other structures of this formula and put them higher, and DFT didn't calculate them, so one may still be lower."]}, "run_times": {"this_property": ["Our DFT code, r²SCAN single point with density of states (16 atoms, 300 k-points, 1,083-point k-mesh for the density of states): 25 s on 16 vCPUs (AMD EPYC)."]}}